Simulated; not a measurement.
{"formula": "K8Sb2Po", "space_group": "Immm", "property": "band gap", "method": {"name": "HSE06, without phonons or spin–orbit coupling, but for the values that name the coupling", "program": "dft", "known_error": "In our tests on 150 semiconductors to which it gave 1 to 4 eV, HSE06 missed the measured gap by 0.3 eV on average, and was up to about 1 eV too narrow in ionic ones."}, "notes": ["The change that spin–orbit coupling makes to the gap is from HSE06 made self-consistent with it.", "In our tests on 16 gaps under 4 eV, HSE06 with the coupling was 0.2 eV narrower than measured on average, and it can be 1 eV narrower in an ionic crystal.", "Coordinates of k are in the reciprocal axes of the conventional cell.", "The remaining notes are on the crystal's structure and ground state.", "Rough estimates, from structures that learned potentials relaxed, put some other structures of this formula higher, and DFT didn't calculate them.", "Nearly all the compounds of Po from which the hull is built are copies of like elements' compounds, so a missing competing phase is likelier than usual."], "values": {"band_gap_eV": 1.02, "gap_type": "indirect, but nearly direct", "valence_top_at": "zone-boundary point k = (0, 0, 1)", "conduction_bottom_at": "Γ", "least_direct_gap_eV": 1.03, "least_direct_gap_at": "Γ", "band_gap_with_spin_orbit_eV": 0.89, "gap_type_with_spin_orbit": "indirect", "least_direct_gap_with_spin_orbit_eV": 0.93}, "structure": {"cell": {"a": 5.871, "b": 8.445, "c": 17.678}, "sites": [["K", "4g", 0, 0.286, 0], ["K", "4i", 0, 0, 0.1777], ["K", "8l", 0, 0.2317, 0.3437], ["Sb", "4j", 0.5, 0, 0.3196], ["Po", "2b", 0, 0.5, 0.5]], "relaxed_in": "r²SCAN+rVV10", "starting_structure": "a guess, made by putting other elements into another crystal's structure, with its cell estimated from like compounds, by learned potentials and a fit to DFT's volumes"}, "ground_state": {"method": "r²SCAN+rVV10", "program": "dft", "energy_above_hull_meV_per_atom": 0, "band_gap_eV": 0.86, "band_gap_with_spin_orbit_eV": 0.77, "magnetic_order": "none"}, "notes_on_the_results": {"notes": ["The coupling changes the ground state's gap by at most a third, and on average narrows its direct gaps by under a third of the least one, so the bands are taken not to be inverted by it."]}, "run_times": {"this_property": ["HSE06 single point with band energies (11 atoms, 48 k-points, bands at 3 k-points): 33 s on 32 vCPUs (Intel Xeon).", "HSE06 single point with band energies, 2 runs (11 atoms): 17 s (9 k-points, bands at 6 k-points) and 33 s (32 k-points, bands at 4 k-points) on 16 vCPUs (Intel Xeon).", "HSE06+SOC single point (11 atoms, 32 k-points): 42 min on 16 vCPUs (Intel Xeon).", "Together these used 12 vCPU-hours."]}}